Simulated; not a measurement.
{"formula": "BaNi2As4", "space_group": "I4/mmm", "property": "plasma frequency and Fermi velocity", "method": {"name": "r²SCAN", "program": "The DFT code and BoltzTraP2 26.3.1", "known_error": "In our tests on 28 metals, its plasma frequencies missed the measured ones by 13% in the median and were mostly too high, most of all in the magnets Fe and FeSn, at 1.7 and 2.6 times the measured."}, "notes": ["BoltzTraP2 interpolated the bands from 138 irreducible k-points. The sums over the Fermi surface are at 300 K, without spin–orbit coupling. The plasma frequency is Drude's, unscreened. All electrons are taken to have one mean free path λ, which isn't calculated. Correlations that make electrons heavier are left out."], "caution": "The crystal's structure or ground state is in some doubt; see the notes after the results.", "values": {"plasma_frequency_eV": 3.02, "rms_fermi_velocity_1e5_m_per_s": 4.44, "resistivity_times_mean_free_path_1e-16_ohm_m2": 26.2, "lowest_plasma_frequency_eV": 2.51, "highest_plasma_frequency_eV": 3.24, "resistivity_times_mean_free_path_along_best_axis_1e-16_ohm_m2": 23.4, "resistivity_times_mean_free_path_along_worst_axis_1e-16_ohm_m2": 34.7}, "structure": {"cell": {"a": 7.018, "c": 5.991}, "sites": [["Ba", "2a", 0, 0, 0], ["Ni", "4d", 0, 0.5, 0.25], ["As", "8j", 0.2471, 0.5, 0]], "relaxed_in": "r²SCAN", "starting_structure": "a guess, made by putting other elements into another crystal's structure, and relaxing or resizing it with learned potentials"}, "ground_state": {"method": "r²SCAN", "program": "dft", "energy_above_hull_meV_per_atom": 61, "magnetic_order": "none"}, "notes_on_the_results": {"notes": ["The plasma frequency is 3.24 eV in the ab plane and 2.51 along c, with a root mean square of 3.02. On their own k-mesh, these sums have 0.37 states per eV and atom at the Fermi level.", "The resistivity times λ is 23.4 × 10⁻¹⁶ Ω m² in the ab plane and 34.7 along c, with a harmonic mean of 26.2.", "The remaining notes are on the crystal's structure and ground state.", "Another structure of this formula, one built by analogy with a form of BaNi₂P₄, in space group Immm, lies 7 meV per atom below the crystal."]}, "run_times": {"this_property": ["r²SCAN single point with band energies, 2 runs (7 atoms, 7×7×7 k-mesh): 23 s (bands at 59 k-points) and 35 s (bands at 138 k-points) on 4 vCPUs (Intel Xeon).", "r²SCAN single point with band energies (7 atoms, 7×7×7 k-mesh, bands at 320 k-points): 24 s on 16 vCPUs (Intel Xeon).", "BoltzTraP2, band interpolation and Boltzmann transport, 2 runs (7 atoms, 3 bands): 4 s (138 irreducible k-points) and 6 s (59 irreducible k-points) on 4 vCPUs (AMD EPYC).", "Together these used 11 vCPU-minutes."]}}